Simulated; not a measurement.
{"reaction": "Cu(P(CH3)3)(acac) + Cl → Cu(CH3C(O)CHC(CH2)O)(P(CH3)3) + HCl", "what": "Abstraction in the gas: Cl takes H from C.", "abbreviations": {"acac": "acetylacetonate, C5H7O2"}, "about": "One reaction of two uncharged molecules in the gas. The first is a precursor for atomic layer or chemical vapour deposition, a fragment of one or the product of its earlier exchanges, and the other a co-reactant, etchant, by-product or radical that it may meet. Such reactions run where doses overlap, and are only analogues of those on a surface. The reaction was listed by rule, so the same pair may react faster in another way, and its molecules may never have been made. Each is taken as a monomer, though some, such as BH3 and many of Al's, dimerise. Formulas show which atoms are joined, and no multiple bonds.", "method": {"program": "PySCF 2.15.1, in Gaussian basis sets with density fitting. Elements beyond Kr have scalar-relativistic core potentials, and lighter ones no relativity.", "search": "The learned potential OrbMol-v2 searched each molecule's shapes, conformers and spins. It sought the path from random guesses with the bonds half made, and by drawing the free molecules together, and followed each saddle down on both sides. Isomers of one complex are taken to interconvert freely.", "structures": "The lowest few forms of each molecule and the lowest path's saddles were relaxed in ωB97X-D3(BJ), in def2-TZVP with def2-SVP on C and H. So were that path's intermediates, and the reactants' complex and the deepest one where the potential binds them by over 34 kJ/mol, in one whole spin. That functional also gave the harmonic vibrations (by finite differences), the dipoles, the Mayer bond orders and the Hirshfeld charges, whose free atoms are spherical, spin-restricted Hartree–Fock ones.", "energies": "Single points on those structures in def2-TZVPD, with no counterpoise correction. ωB97M-V is the main method, and each molecule has the spin that is lowest in it. Open shells are unrestricted, and so is a singlet saddle, pair's complex or molecule with a partly filled d shell, where ωB97X-D3(BJ) finds that lower. Those states were tested for stability only in that functional, from which the others start. The d⁰ molecules of Cr, Ru and Os were tested too, unless a doubt says otherwise, but are taken as open shells only where all four functionals prefer that by 8 kJ/mol or more, since exact exchange favours it. Other singlet molecules are restricted and untested. r²SCAN has no exact exchange, and usually puts barriers too low. Spin–orbit coupling is left out, but for the levels of free O, OH and halogen atoms, which are from separate first-order PBE0 runs in our DFT code.", "thermal_terms": "Ideal gases at 1 bar, of rigid rotors with unscaled harmonic vibrations, each in one conformer. The entropy of modes under about 100 cm⁻¹ is damped by Grimme's formula. All the methods share these terms.", "rates": "Transition-state theory from the free reactants over each saddle, with Eckart's tunnelling. That is in series with their meeting, as hard spheres 5 Å across, and with the products' parting, by detailed balance with such a meeting (or for a single product, with its falling apart at kT/h). They're forward rates, in the limit of high pressure, with any complex in a steady state. An error of 10 kJ/mol changes one eightfold at 300 °C. The shared entropies' error can be tenfold too, and isn't in the spread."}, "known_errors": ["Against measurements on small molecules, ωB97M-V missed three of our five marks. Its reaction enthalpies are off by 7 kJ/mol on average (8%) in 27 cases with no transition metal, which passed, and by 20 (24%) in 14 with one, which missed. Its 16 rates of abstraction are off threefold on average, which passed. Its 12 other rates are off twentyfold, and their changes between like cases by 106%, which missed. The worst are its only two of transition metals: Ti(NMe2)4 with NH3 is ten million times too slow, for no known reason, and Fe(CO)4 with H2, which changes spin, 20,000 times too fast. Its 20 activation energies are off by 7 kJ/mol (42%), which missed. In that order CCSD(T), which lacks that Ti case, is off by 6%, 16%, elevenfold, eightfold and 21%. Four more cases have no calculated rate. Nearly all the rates are of silanes and germanes, and none is of Mo, W, Ru, Rh or Ir, nor of an exchange between centres, a silylation, an addition to an oxo or a transfer of O.", "In 47 random cases with a rate, most of them small, a separate search from other random starts gave one over ten times higher in 1 (2%), by 300,000 times, and over ten times lower in 2.", "DFT refines only the potential's lowest saddle for a stage, unless that fails. "], "molecules": {"Cu(P(CH3)3)(acac)": {"spin": "singlet", "reacting_bonds": ["C–H 1.10 Å, order 0.96"], "charges_e": ["Cu +0.29", "C -0.12"], "dipole_D": 3.92, "symmetry_number": 1}, "Cl": {"spin": "doublet", "dipole_D": 0.0, "symmetry_number": 1}, "Cu(CH3C(O)CHC(CH2)O)(P(CH3)3)": {"spin": "doublet", "charges_e": ["Cu +0.28"], "dipole_D": 3.6, "symmetry_number": 1}, "HCl": {"spin": "singlet", "reacting_bonds": ["Cl–H 1.28 Å, order 0.99"], "charges_e": ["Cl -0.13"], "dipole_D": 1.26, "symmetry_number": 1}}, "reaction_enthalpy_at_298_K_kJ_mol": {"ωB97M-V": -35.0, "PW6B95-D3(BJ)": -40.5, "PBE0-D3(BJ)": -42.9, "r²SCAN-D4": -56.6, "range": "21.6 kJ/mol, 49% of their mean size", "signs": "agree"}, "of_which_zero_point_kJ_mol": -17.3, "reaction_entropy_at_298_K_J_mol_K": 23.9, "ωB97M-V_reaction_free_energy_at_1_bar_kJ_mol": {"100 °C": -44.1, "200 °C": -47.0, "300 °C": -50.0, "400 °C": -53.0}, "paths": [{"whole_spin": "doublet", "tries": 336, "path": "The lowest found. A lower one may exist.", "stages": [{"saddle_between": "the reactants' complex and the products' complex, by descents on the potential, whose saddle is like this one", "imaginary_mode_cm-1": "889i", "enthalpy_over_the_free_reactants_at_298_K_kJ_mol": {"ωB97M-V": -19.1, "PW6B95-D3(BJ)": -38.5, "PBE0-D3(BJ)": -48.3, "r²SCAN-D4": -70.2, "range": "51.1 kJ/mol, 116% of their mean size", "signs": "agree"}, "of_which_zero_point_kJ_mol": -18.1, "entropy_at_298_K_J_mol_K": -118.0, "parting": ["C–H 1.31 Å, order 0.51"], "forming": ["Cl–H 1.53 Å, order 0.52"], "charge_on_the_first_reactants_atoms_e": 0.22, "spin_on_them": 0.58, "structure_Å": "Cu 0.00 0.00 0.00; C 4.27 -0.41 0.06; H 4.51 0.67 0.10; H 4.95 -0.96 0.72; H 4.42 -0.74 -0.98; C 2.81 -0.59 0.42; O 1.98 0.01 -0.31; C 2.49 -1.40 1.54; H 3.32 -1.85 2.09; C 1.19 -1.67 2.02; C 1.09 -2.53 3.23; H 1.96 -3.15 3.48; H 0.11 -2.99 3.39; H 1.11 -1.67 4.21; O 0.10 -1.24 1.55; C -3.27 0.21 -0.86; H -3.53 0.07 0.20; H -4.05 0.80 -1.36; H -3.21 -0.79 -1.33; P -1.64 1.02 -0.97; C -1.98 2.68 -0.31; H -2.21 2.61 0.76; H -1.09 3.31 -0.43; H -2.83 3.15 -0.83; C -1.47 1.33 -2.76; H -2.35 1.87 -3.16; H -1.36 0.37 -3.29; H -0.56 1.92 -2.94; Cl 1.13 -0.75 5.44"}], "lowest_complexes_found": [{"what": "the reactants' complex", "enthalpy_over_the_free_reactants_at_298_K_kJ_mol": {"ωB97M-V": -228.8, "PW6B95-D3(BJ)": -236.8, "PBE0-D3(BJ)": -240.2, "r²SCAN-D4": -251.7, "range": "22.9 kJ/mol, 10% of their mean size", "signs": "agree"}, "entropy_at_298_K_J_mol_K": -130.0, "parting": ["C–H 1.10 Å, order 0.95"], "forming": ["Cl–H 5.12 Å, order 0.00"], "other_bonds_between_the_two": ["Cu–Cl 2.23 Å, order 0.79"], "charge_on_the_first_reactants_atoms_e": 0.42, "spin_on_them": 0.87}]}], "rates": {"°C": [100, 200, 300, 400], "log10_rate_constant_cm3_per_molecule_and_s": {"ωB97M-V": [-10.1, -10.4, -10.6, -10.8], "PW6B95-D3(BJ)": [-9.4, -9.4, -9.4, -9.6], "PBE0-D3(BJ)": [-9.4, -9.4, -9.3, -9.3], "r²SCAN-D4": [-9.4, -9.3, -9.3, -9.3], "range": [0.7, 1.1, 1.3, 1.5]}, "ωB97M-V_log10_chance_per_collision": [-0.7, -1.1, -1.3, -1.5], "ωB97M-V_limited_at_300_°C_by": "a saddle", "ωB97M-V_tunnelling_factor_at_the_highest_saddle": [1.0, 1.0, 1.0, 1.0]}, "doubts": ["Some of these results are doubtful; see the notes after them."], "notes_on_the_results": {"doubts": ["Its highest saddle lies below the free reactants in electronic energy, where transition-state theory overstates the rate. No barrier was sought on the way into the complex before it.", "At 100 °C and 1 bar a complex's free energy in ωB97M-V is 136 kJ/mol under both the free reactants' and the products'. So once collisions have cooled it the pair can be held there, and the products may come far more slowly than this rate, which counts only free reactants."]}, "run_times": ["search over shapes, conformers and spins, with the learned potential OrbMol-v2, 2 runs (27 to 28 atoms): 67 to 76 s each on 16 vCPUs (AMD EPYC).", "ωB97X-D3(BJ) relaxations and vibrations, and single points in four functionals, in PySCF, 2 runs (27 to 28 atoms): 3,054 to 4,859 s each on 16 vCPUs (AMD EPYC).", "ωB97X-D3(BJ) relaxations and vibrations, and single points in four functionals, in PySCF, 2 runs (1 to 2 atoms): 4 to 8 s each on 4 vCPUs (AMD EPYC).", "search over shapes, conformers and spins, with the learned potential OrbMol-v2 (2 atoms): 10 s on 4 vCPUs (AMD EPYC).", "search for a reaction's path, with the learned potential OrbMol-v2, 2 runs (29 atoms): 926 to 1,580 s each on 16 vCPUs (AMD EPYC).", "ωB97X-D3(BJ) saddle search and vibrations, and single points in four functionals, in PySCF (29 atoms): 5,868 s on 16 vCPUs (AMD EPYC).", "ωB97X-D3(BJ) relaxation of a complex, its vibrations, and single points in four functionals, in PySCF (29 atoms): 10,006 s on 16 vCPUs (AMD EPYC)."]}